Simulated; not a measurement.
{"series": "Thermal ALD from MoO2Cl2 and Al(CH3)3", "what_changes": "the film or its face", "about": "These values are gathered from the members' own records, and the series may have further members that aren't given here. A pair of members is compared in the methods that have both. The methods disagree on it if two put it in opposite orders, each by more than any stated margin, and it's otherwise too close to tell if one is within that margin. Signs are counted likewise. A percentage is null where the mean size is within the margin. Agreement between methods doesn't show that they're right.", "quantities": [{"quantity": "the lowest temperature at which the film grows, limited or not, in K", "methods_and_checks": ["Our own mean-field simulations of thermal ALD on one face of the film, every 25 °C from 50 to 650 °C, with rate constants from plane-wave DFT: rev-vdW-DF2's structures and vibrations, and each functional's single points. Doses are 10 Pa of the precursor for 2 s and 100 Pa of each co-reactant for 10 s. optB88-vdW is close kin to rev-vdW-DF2, and RPBE has no dispersion, which can give a molecule a false barrier to landing. The model has only the film's own surface and buries free carbon only where a quantity says so, so it can miss the decomposition that ends a real window. It assumes that by-products never return, so that an uphill cycle can run, that a dose of Si or B limits itself, and that just one layer of a compound film can react in a cycle, and mixes freely. It also assumes that H and a co-reactant's own species don't crowd the precursor's, though in DFT's layers they do. Many windows rest on that, so a note gives rev-vdW-DF2's value with shared crowding where it differs. Each cycle has its own list of steps, whose choice can change a carbon-bearing precursor's growth hundreds of times, and decide whether there is any. A full layer can jam, since a step's products need their whole size in it, which can give a false lack of growth. Growth can be very sensitive to those sizes: making one residue 7% smaller cut one cycle's a hundredfold, and giving fragments that differ only in H their own sizes, in place of one, moved some onsets by over 200 K, in several functionals alike. Growth counts as the film's where it's near its composition, the precursor doesn't go on depositing with its residues, and no one foreign solid stays favoured, with over one atom a nm² of its foreign elements on the face, through all the doses (in unlimited growth, the precursor's) of the last cycle, or of most of the last ones where they swing. One usually is after some dose, so a real film may be impure. Growth doesn't count as self-limited where a longer dose of the precursor, or of a co-reactant with Al or Zn, was found to raise the deposit steeply, to several layers. All four functionals put every checked deposition from a halide, a carbonyl or RuO4 too far uphill, by about half of its enthalpy's mean size, so a lack of growth, or etching, may be false even where they agree. This model missed our pass mark against published processes (70% of each outcome right, and temperatures within 50 K, better than guessing their median and 75% in order). So did an earlier version, whose cases guided its changes. It ran at its own doses, on flat faces, and is fitted to no case, but wasn't built blind to any. Growth counted, self-limited or not, at any temperature that the paper tried, unless one foreign solid stayed favoured. The figures are rev-vdW-DF2's. Its new cases are too few for a pass. Of 6 processes that grew the metal, it grew it in 3, but all of those are just old cases with one more dose. In 6 that grew an oxide or a nitride, it grew no metal, but nothing else either. For 7 precursors, its temperatures of decomposition were a mean 219 K from the published ones (42% of the absolute temperature; +162 K with its sign), or 120 K (23%; +40 K) if their carbon can become graphite, against 85 K for guessing their median. Many of the published ones are only upper bounds, and one is disputed. On the old cases, which are no test of the changes, it grew the metal in 19 of the 24 that did (RPBE in 4, and rev-vdW-DF2 in 2 if every adsorbate crowds every other), and wrongly in 3 of the 11 that didn't. It was off by 78 K (16%; +58 K) in 18 lowest reported temperatures of growth, against 47 K for guessing, and by 267 K (50%; +255 K) in 8 of decomposition, or 126 K (24%; +37 K) with graphite, against 86 K. Temperatures outside 50 to 650 °C count as those ends, and without graphite 9 of the 15 precursors didn't decompose below 650 °C. Most of the processes that grew the metal burn the ligands of Ru, Rh or Ir, and none confirms the model's growth from a chloride, or of a silicide or an aluminide. The model also missed our pass mark on published processes for Co, Cu, Ni, Pt, W and four nitrides, with no silicide or aluminide among them. They were listed beforehand, but the model was then changed after runs on closely related cycles, and a few weren't calculated. In rev-vdW-DF2 it grew the metal in 13 of 15 that did (7 if every adsorbate crowds every other, and 4 in RPBE), though two of those were only a Cu precursor's own decomposition. The count stayed at 13 until more of nitrogen's steps were added, which made it 14, but that came after these results had been seen, so the gain is no test. It grew the metal in just 2 of 12 more that had been set aside as poorer tests. It grew a conducting nitride in 2 of 10 that did, and only from 450 °C. Of 28 that gave an oxide, another nitride or nothing, it wrongly grew the conductor in 11 (4 with that crowding), and nothing in 14. With O₂ or O₃ as the only co-reactant, all 12 processes of Co, Cu, Ni and W really gave oxides, but it gave the metal in 7. It was off by a mean 122 K (23% of the absolute temperature; +89 K with its sign) in 11 lowest reported temperatures of growth, most of all on the nitrides, against 79 K for guessing their median. In 11 temperatures of decomposition, many only bounds and none on Cu or Ni, it was off by 264 K (51%; +264 K), or 135 K (26%; +84 K) with graphite, against 66 K. Those figures count as 650 °C the 2 that didn't grow below that, and the 7 that didn't decompose (1 with graphite)."], "members": [{"member": "Mo(110)", "note": "None up to 923 K in rev-vdW-DF2, r²SCAN+rVV10, optB88-vdW and RPBE. The cycles already deposit from 748 K in rev-vdW-DF2 (solid Al2O3), 723 K in optB88-vdW (solid Al2O3) and 723 K in RPBE (solid Al2O3), and only the favouring of that solid keeps this from counting. How much of it would form wasn't calculated. Near or below the simulated amounts of O*, DFT's layers rebuild the face or react, so their saturation is unsure, and a real face may go on reacting."}, {"member": "Mo(111)", "note": "None up to 923 K in rev-vdW-DF2, r²SCAN+rVV10 and optB88-vdW. The cycles already deposit from 898 K in rev-vdW-DF2 (solid Al2O3), 898 K in optB88-vdW (solid Al2O3) and 673 K in RPBE (solid Al2O3), and only the favouring of that solid keeps this from counting. How much of it would form wasn't calculated. MoO2Cl leaves as fast as its vapour pressure in the model allows at 450 °C in rev-vdW-DF2; 500 to 575 °C in r²SCAN+rVV10; 475 to 550 °C in optB88-vdW. That rate is an upper bound, and the pressure can be several powers of ten off, so any etching, onset or end of growth there is unsure. At 375 to 400 °C in RPBE the cycles don't settle, but swing, and their mean is given. Such swings need the model's uniform layer, and may not be real. In rev-vdW-DF2 at 50 to 625 °C the cycles leave over 1.5 units of adsorbed oxide on each nm². Its crowding is from DFT's layers, which from 5 or 6 units a nm² are two storeys of linked oxide, so a real face may go on oxidising. Those curves are unsure among O*, and any oxyhalides keep their footprints. ", "RPBE": 823.0}, {"member": "Mo(321)", "note": "None up to 923 K in rev-vdW-DF2, r²SCAN+rVV10 and optB88-vdW. The cycles already deposit from 923 K in rev-vdW-DF2 (solid Al2O3) and 773 K in RPBE (solid Al2O3), and only the favouring of that solid keeps this from counting. How much of it would form wasn't calculated. In the model all sites are alike, and each fragment and top has the best place that was found, so on this face every site can act as the step's edge, and the terraces have no paths of their own. MoO3 leaves as fast as its vapour pressure in the model allows at 650 °C in rev-vdW-DF2. That rate is an upper bound, and the pressure can be several powers of ten off, so any etching, onset or end of growth there is unsure. In rev-vdW-DF2 at 50 to 75 °C the cycles leave over 1.5 units of adsorbed oxide on each nm². It's crowded by its footprint, a rough rule on which the growth can depend strongly. Near or below the simulated amounts of C* and O*, DFT's layers rebuild the face or react, so their saturation is unsure, and a real face may go on reacting.", "RPBE": 848.0}]}, {"quantity": "the width of the film's window of self-limited growth up to 400 °C, in K (25 for each temperature in it)", "methods_and_checks": ["Our own mean-field simulations of thermal ALD on one face of the film, every 25 °C from 50 to 650 °C, with rate constants from plane-wave DFT: rev-vdW-DF2's structures and vibrations, and each functional's single points. Doses are 10 Pa of the precursor for 2 s and 100 Pa of each co-reactant for 10 s. optB88-vdW is close kin to rev-vdW-DF2, and RPBE has no dispersion, which can give a molecule a false barrier to landing. The model has only the film's own surface and buries free carbon only where a quantity says so, so it can miss the decomposition that ends a real window. It assumes that by-products never return, so that an uphill cycle can run, that a dose of Si or B limits itself, and that just one layer of a compound film can react in a cycle, and mixes freely. It also assumes that H and a co-reactant's own species don't crowd the precursor's, though in DFT's layers they do. Many windows rest on that, so a note gives rev-vdW-DF2's value with shared crowding where it differs. Each cycle has its own list of steps, whose choice can change a carbon-bearing precursor's growth hundreds of times, and decide whether there is any. A full layer can jam, since a step's products need their whole size in it, which can give a false lack of growth. Growth can be very sensitive to those sizes: making one residue 7% smaller cut one cycle's a hundredfold, and giving fragments that differ only in H their own sizes, in place of one, moved some onsets by over 200 K, in several functionals alike. Growth counts as the film's where it's near its composition, the precursor doesn't go on depositing with its residues, and no one foreign solid stays favoured, with over one atom a nm² of its foreign elements on the face, through all the doses (in unlimited growth, the precursor's) of the last cycle, or of most of the last ones where they swing. One usually is after some dose, so a real film may be impure. Growth doesn't count as self-limited where a longer dose of the precursor, or of a co-reactant with Al or Zn, was found to raise the deposit steeply, to several layers. All four functionals put every checked deposition from a halide, a carbonyl or RuO4 too far uphill, by about half of its enthalpy's mean size, so a lack of growth, or etching, may be false even where they agree. This model missed our pass mark against published processes (70% of each outcome right, and temperatures within 50 K, better than guessing their median and 75% in order). So did an earlier version, whose cases guided its changes. It ran at its own doses, on flat faces, and is fitted to no case, but wasn't built blind to any. Growth counted, self-limited or not, at any temperature that the paper tried, unless one foreign solid stayed favoured. The figures are rev-vdW-DF2's. Its new cases are too few for a pass. Of 6 processes that grew the metal, it grew it in 3, but all of those are just old cases with one more dose. In 6 that grew an oxide or a nitride, it grew no metal, but nothing else either. For 7 precursors, its temperatures of decomposition were a mean 219 K from the published ones (42% of the absolute temperature; +162 K with its sign), or 120 K (23%; +40 K) if their carbon can become graphite, against 85 K for guessing their median. Many of the published ones are only upper bounds, and one is disputed. On the old cases, which are no test of the changes, it grew the metal in 19 of the 24 that did (RPBE in 4, and rev-vdW-DF2 in 2 if every adsorbate crowds every other), and wrongly in 3 of the 11 that didn't. It was off by 78 K (16%; +58 K) in 18 lowest reported temperatures of growth, against 47 K for guessing, and by 267 K (50%; +255 K) in 8 of decomposition, or 126 K (24%; +37 K) with graphite, against 86 K. Temperatures outside 50 to 650 °C count as those ends, and without graphite 9 of the 15 precursors didn't decompose below 650 °C. Most of the processes that grew the metal burn the ligands of Ru, Rh or Ir, and none confirms the model's growth from a chloride, or of a silicide or an aluminide. The model also missed our pass mark on published processes for Co, Cu, Ni, Pt, W and four nitrides, with no silicide or aluminide among them. They were listed beforehand, but the model was then changed after runs on closely related cycles, and a few weren't calculated. In rev-vdW-DF2 it grew the metal in 13 of 15 that did (7 if every adsorbate crowds every other, and 4 in RPBE), though two of those were only a Cu precursor's own decomposition. The count stayed at 13 until more of nitrogen's steps were added, which made it 14, but that came after these results had been seen, so the gain is no test. It grew the metal in just 2 of 12 more that had been set aside as poorer tests. It grew a conducting nitride in 2 of 10 that did, and only from 450 °C. Of 28 that gave an oxide, another nitride or nothing, it wrongly grew the conductor in 11 (4 with that crowding), and nothing in 14. With O₂ or O₃ as the only co-reactant, all 12 processes of Co, Cu, Ni and W really gave oxides, but it gave the metal in 7. It was off by a mean 122 K (23% of the absolute temperature; +89 K with its sign) in 11 lowest reported temperatures of growth, most of all on the nitrides, against 79 K for guessing their median. In 11 temperatures of decomposition, many only bounds and none on Cu or Ni, it was off by 264 K (51%; +264 K), or 135 K (26%; +84 K) with graphite, against 66 K. Those figures count as 650 °C the 2 that didn't grow below that, and the 7 that didn't decompose (1 with graphite)."], "members": [{"member": "Mo(110)", "note": "Near or below the simulated amounts of O*, DFT's layers rebuild the face or react, so their saturation is unsure, and a real face may go on reacting.", "rev-vdW-DF2": 0.0, "r²SCAN+rVV10": 0.0, "optB88-vdW": 0.0, "RPBE": 0.0}, {"member": "Mo(111)", "note": "MoO2Cl leaves as fast as its vapour pressure in the model allows at 450 °C in rev-vdW-DF2; 500 to 575 °C in r²SCAN+rVV10; 475 to 550 °C in optB88-vdW. That rate is an upper bound, and the pressure can be several powers of ten off, so any etching, onset or end of growth there is unsure. At 375 to 400 °C in RPBE the cycles don't settle, but swing, and their mean is given. Such swings need the model's uniform layer, and may not be real. In rev-vdW-DF2 at 50 to 625 °C the cycles leave over 1.5 units of adsorbed oxide on each nm². Its crowding is from DFT's layers, which from 5 or 6 units a nm² are two storeys of linked oxide, so a real face may go on oxidising. Those curves are unsure among O*, and any oxyhalides keep their footprints. ", "rev-vdW-DF2": 0.0, "r²SCAN+rVV10": 0.0, "optB88-vdW": 0.0, "RPBE": 0.0}, {"member": "Mo(321)", "note": "In the model all sites are alike, and each fragment and top has the best place that was found, so on this face every site can act as the step's edge, and the terraces have no paths of their own. MoO3 leaves as fast as its vapour pressure in the model allows at 650 °C in rev-vdW-DF2. That rate is an upper bound, and the pressure can be several powers of ten off, so any etching, onset or end of growth there is unsure. In rev-vdW-DF2 at 50 to 75 °C the cycles leave over 1.5 units of adsorbed oxide on each nm². It's crowded by its footprint, a rough rule on which the growth can depend strongly. Near or below the simulated amounts of C* and O*, DFT's layers rebuild the face or react, so their saturation is unsure, and a real face may go on reacting.", "rev-vdW-DF2": 0.0, "r²SCAN+rVV10": 0.0, "optB88-vdW": 0.0, "RPBE": 0.0}], "agreement": {"margin": 25.0, "all methods but RPBE": {"on_each_member's_sign": {"agree": 0, "disagree": 0, "too_close_to_tell": 3}, "on_each_pair's_order": {"agree": 0, "disagree": 0, "too_close_to_tell": 3}}, "all methods": {"on_each_member's_sign": {"agree": 0, "disagree": 0, "too_close_to_tell": 3}, "on_each_pair's_order": {"agree": 0, "disagree": 0, "too_close_to_tell": 3}}, "r²SCAN+rVV10 against rev-vdW-DF2": {"on_each_member's_sign": {"agree": 0, "disagree": 0, "too_close_to_tell": 3}, "on_each_pair's_order": {"agree": 0, "disagree": 0, "too_close_to_tell": 3}, "mean_difference": 0.0, "mean_absolute_difference_as_percent_of_the_mean_size": null, "mean_absolute_difference_in_changes_between_members_as_percent_of_their_mean_size": null}, "optB88-vdW against rev-vdW-DF2": {"on_each_member's_sign": {"agree": 0, "disagree": 0, "too_close_to_tell": 3}, "on_each_pair's_order": {"agree": 0, "disagree": 0, "too_close_to_tell": 3}, "mean_difference": 0.0, "mean_absolute_difference_as_percent_of_the_mean_size": null, "mean_absolute_difference_in_changes_between_members_as_percent_of_their_mean_size": null}, "RPBE against rev-vdW-DF2": {"on_each_member's_sign": {"agree": 0, "disagree": 0, "too_close_to_tell": 3}, "on_each_pair's_order": {"agree": 0, "disagree": 0, "too_close_to_tell": 3}, "mean_difference": 0.0, "mean_absolute_difference_as_percent_of_the_mean_size": null, "mean_absolute_difference_in_changes_between_members_as_percent_of_their_mean_size": null}}}]}